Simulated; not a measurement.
{"series": "Ordered monolayers: R = butyl; bare tetragonal W₂N(001), of the β-Mo₂N type, with an N-rich top layer; 5.46 molecules per nm²", "what_changes": "the head", "about": "These values are gathered from the members' own records, and the series may have further members that aren't given here. A pair of members is compared in the methods that have both. The methods disagree on it if two put it in opposite orders, each by more than any stated margin, and it's otherwise too close to tell if one is within that margin. Signs are counted likewise. A percentage is null where the mean size is within the margin. Agreement between methods doesn't show that they're right.", "quantities": [{"quantity": "the energy of the equation, per molecule, in eV", "methods_and_checks": ["Plane-wave PAW DFT in VASP 6.6.1, at 0 K with no vibrations. rev-vdW-DF2 relaxed the structures, and r²SCAN+rVV10, optB88-vdW and BEEF-vdW are single points on those. These calculations missed our marks against measured monolayers, as their changes of work function are off by 69 to 87%, mostly too negative, and their energies are unchecked. A second, harder search of 55 random layers found a packing over 0.1 eV lower for 3 of them, by up to 0.3 eV (16%). It moved their changes of work function, which depend strongly on the packing, by about 0.14 eV (12%) on average, and by up to 1.6 eV."], "members": [{"member": "R–COOH → RCOO* + ½ H₂", "rev-vdW-DF2": -2.84, "r²SCAN+rVV10": -3.13, "optB88-vdW": -3.06, "BEEF-vdW": -2.44}, {"member": "R–NH₂ → RNH₂*", "rev-vdW-DF2": -1.46, "r²SCAN+rVV10": -1.6, "optB88-vdW": -1.58, "BEEF-vdW": -0.97}, {"member": "R–SH → RS* + ½ H₂", "rev-vdW-DF2": -2.13, "r²SCAN+rVV10": -2.26, "optB88-vdW": -2.25, "BEEF-vdW": -1.69}], "agreement": {"margin": 0.1, "all methods": {"on_each_member's_sign": {"agree": 3, "disagree": 0}, "on_each_pair's_order": {"agree": 3, "disagree": 0}}, "r²SCAN+rVV10 against rev-vdW-DF2": {"on_each_member's_sign": {"agree": 3, "disagree": 0}, "on_each_pair's_order": {"agree": 3, "disagree": 0}, "mean_difference": -0.187, "mean_absolute_difference_as_percent_of_the_mean_size": 8.7, "mean_absolute_difference_in_changes_between_members_as_percent_of_their_mean_size": 11.6}, "optB88-vdW against rev-vdW-DF2": {"on_each_member's_sign": {"agree": 3, "disagree": 0}, "on_each_pair's_order": {"agree": 3, "disagree": 0}, "mean_difference": -0.153, "mean_absolute_difference_as_percent_of_the_mean_size": 7.2, "mean_absolute_difference_in_changes_between_members_as_percent_of_their_mean_size": 7.2}, "BEEF-vdW against rev-vdW-DF2": {"on_each_member's_sign": {"agree": 3, "disagree": 0}, "on_each_pair's_order": {"agree": 3, "disagree": 0}, "mean_difference": 0.443, "mean_absolute_difference_as_percent_of_the_mean_size": 20.7, "mean_absolute_difference_in_changes_between_members_as_percent_of_their_mean_size": 6.5}}}, {"quantity": "the change of work function, in eV"}]}